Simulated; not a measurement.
{"formula": "TaO2", "space_group": "Pbca", "property": "phonon spectrum", "method": {"name": "harmonic phonons by finite displacements in r²SCAN", "program": "The DFT code for the forces and phonopy 4.13 for the interpolation, with our own scripts for the force constants and sums", "known_error": "In our tests on crystals that r²SCAN makes metals without moments, the entropy at 298 K was typically 2% from the measured one and at worst 13% too low (13 crystals), the highest optical frequency at Γ, without any longitudinal shift, typically 4% and at worst 14% (14), and the zone's boundary wasn't tested."}, "notes": ["The force constants are from frozen waves at 8 distinct wavevectors, on a superlattice that is at least 10 Å across.", "The electrons are smeared by 0.15 eV, which weakens any anomaly that comes from the Fermi surface.", "The sums over the modes are given whether or not the crystal survives to each temperature, and leave out anharmonicity, thermal expansion and the electrons' part.", "The k-points can move a metal's low modes far: in our tests a denser mesh raised one by half in one metal, and made a large imaginary one real in another.", "An instability that the Fermi surface causes between the calculated wavevectors could be missed, as could a weak one to a uniform strain.", "The Debye temperature is that of a Debye spectrum with the same mean frequency, and can lie far from the usual one, which rests on the sound waves.", "The dispersion's lines are in the reciprocal axes of the conventional cell, and run from Γ up to the wave that doubles the primitive cell. A point with * is interpolated, which is least sure for the lowest branches, and can make a real mode imaginary.", "Wavevectors q are in the reciprocal axes of the conventional cell.", "The values leave out spin–orbit coupling."], "caution": "Some of these results are doubtful; see the notes after them.", "structure": {"cell": {"a": 5.293, "b": 9.224, "c": 5.696}, "sites": [["Ta", "8c", 0.0934, 0.1207, 0.111], ["O", "8c", 0.0707, 0.7417, 0.1083], ["O", "8c", 0.2543, 0.5027, 0.3606]], "relaxed_in": "r²SCAN", "starting_structure": "a guess, made by putting other elements into another crystal's structure, and relaxing or resizing it with learned potentials"}, "values": {"has_imaginary_modes": false, "highest_frequency_cm-1": 790, "optical_frequencies_at_gamma_cm-1": [98, 112, 113, 114, 122, 124, 131, 132, 133, 145, 166, 174, 181, 182, 186, 194, 196, 208, 214, 216, 221, 229, 232, 239, 243, 249, 269, 270, 273, 278, 295, 309, 314, 328, 354, 361, 368, 374, 374, 389, 406, 424, 427, 445, 454, 458, 467, 481, 486, 488, 520, 520, 524, 546, 557, 562, 569, 585, 586, 625, 643, 667, 675, 678, 737, 737, 742, 767, 790], "frequencies_at_zone_boundary_cm-1": {"q = (0, 1/2, 0)": [65, 65, 73, 73, 92, 92, 112, 112, 125, 125, 141, 141, 146, 146, 171, 171, 184, 184, 208, 208, 214, 214, 219, 219, 225, 225, 240, 240, 275, 275, 281, 281, 296, 296, 303, 303, 327, 327, 354, 354, 383, 383, 408, 408, 433, 433, 437, 437, 467, 467, 482, 482, 505, 505, 525, 525, 566, 566, 574, 574, 603, 603, 646, 646, 668, 668, 681, 681, 763, 763, 771, 771], "q = (0, 0, 1/2)": [70, 70, 85, 85, 92, 92, 120, 120, 123, 123, 132, 132, 166, 166, 181, 181, 182, 182, 190, 190, 204, 204, 216, 216, 256, 256, 258, 258, 289, 289, 294, 294, 323, 323, 334, 334, 345, 345, 347, 347, 378, 378, 395, 395, 420, 420, 436, 436, 471, 471, 473, 473, 509, 509, 524, 524, 559, 559, 565, 565, 599, 599, 623, 623, 711, 711, 723, 723, 727, 727, 740, 740], "q = (0, 1/2, 1/2)": [72, 72, 72, 72, 107, 107, 107, 107, 133, 133, 133, 133, 169, 169, 169, 169, 192, 192, 192, 192, 211, 211, 211, 211, 267, 267, 267, 267, 280, 280, 280, 280, 335, 335, 335, 335, 347, 347, 347, 347, 381, 381, 381, 381, 430, 430, 430, 430, 472, 472, 472, 472, 518, 518, 518, 518, 578, 578, 578, 578, 591, 591, 591, 591, 722, 722, 722, 722, 732, 732, 732, 732], "q = (1/2, 1/2, 1/2)": [78, 78, 78, 78, 117, 117, 117, 117, 124, 124, 124, 124, 175, 175, 175, 175, 194, 194, 194, 194, 226, 226, 226, 226, 253, 253, 253, 253, 274, 274, 274, 274, 333, 333, 333, 333, 339, 339, 339, 339, 401, 401, 401, 401, 421, 421, 421, 421, 489, 489, 489, 489, 499, 499, 499, 499, 579, 579, 579, 579, 594, 594, 594, 594, 721, 721, 721, 721, 737, 737, 737, 737], "q = (1/2, 0, 0)": [79, 79, 84, 84, 103, 103, 106, 106, 129, 129, 151, 151, 153, 153, 157, 157, 198, 198, 200, 200, 212, 212, 225, 225, 228, 228, 236, 236, 249, 249, 274, 274, 279, 279, 283, 283, 335, 335, 382, 382, 391, 391, 422, 422, 423, 423, 431, 431, 482, 482, 489, 489, 494, 494, 514, 514, 560, 560, 572, 572, 606, 606, 622, 622, 672, 672, 684, 684, 746, 746, 784, 784], "q = (1/2, 0, 1/2)": [89, 89, 89, 89, 93, 93, 93, 93, 146, 146, 146, 146, 163, 163, 163, 163, 193, 193, 193, 193, 228, 228, 228, 228, 243, 243, 243, 243, 289, 289, 289, 289, 313, 313, 313, 313, 352, 352, 352, 352, 408, 408, 408, 408, 415, 415, 415, 415, 482, 482, 482, 482, 503, 503, 503, 503, 562, 562, 562, 562, 611, 611, 611, 611, 716, 716, 716, 716, 740, 740, 740, 740], "q = (1/2, 1/2, 0)": [89, 89, 89, 89, 98, 98, 98, 98, 130, 130, 130, 130, 167, 167, 167, 167, 198, 198, 198, 198, 220, 220, 220, 220, 234, 234, 234, 234, 262, 262, 262, 262, 280, 280, 280, 280, 359, 359, 359, 359, 406, 406, 406, 406, 430, 430, 430, 430, 488, 488, 488, 488, 506, 506, 506, 506, 576, 576, 576, 576, 603, 603, 603, 603, 673, 673, 673, 673, 771, 771, 771, 771]}, "dispersion_cm-1": {"(ζ, 0, 0)": {"ζ = 0": [0, 0, 0, 98, 112, 113, 114, 122, 124, 131, 132, 133, 145, 166, 174, 181, 182, 186, 194, 196, 208, 214, 216, 221, 229, 232, 239, 243, 249, 269, 270, 273, 278, 295, 309, 314, 328, 354, 361, 368, 374, 374, 389, 406, 424, 427, 445, 454, 458, 467, 481, 486, 488, 520, 520, 524, 546, 557, 562, 569, 585, 586, 625, 643, 667, 675, 678, 737, 737, 742, 767, 790], "ζ = 1/4*": [44, 54, 82, 94, 97, 103, 103, 112, 121, 142, 144, 147, 149, 153, 166, 180, 184, 189, 197, 208, 208, 214, 215, 215, 221, 235, 235, 245, 259, 260, 262, 272, 278, 286, 298, 301, 328, 356, 365, 377, 384, 387, 399, 402, 428, 428, 441, 444, 461, 471, 485, 490, 500, 509, 514, 516, 557, 561, 565, 567, 593, 600, 624, 638, 666, 675, 684, 703, 741, 741, 782, 786], "ζ = 1/2": [79, 79, 84, 84, 103, 103, 106, 106, 129, 129, 151, 151, 153, 153, 157, 157, 198, 198, 200, 200, 212, 212, 225, 225, 228, 228, 236, 236, 249, 249, 274, 274, 279, 279, 283, 283, 335, 335, 382, 382, 391, 391, 422, 422, 423, 423, 431, 431, 482, 482, 489, 489, 494, 494, 514, 514, 560, 560, 572, 572, 606, 606, 622, 622, 672, 672, 684, 684, 746, 746, 784, 784]}, "(0, ζ, 0)": {"ζ = 0": [0, 0, 0, 98, 112, 113, 114, 122, 124, 131, 132, 133, 145, 166, 174, 181, 182, 186, 194, 196, 208, 214, 216, 221, 229, 232, 239, 243, 249, 269, 270, 273, 278, 295, 309, 314, 328, 354, 361, 368, 374, 374, 389, 406, 424, 427, 445, 454, 458, 467, 481, 486, 488, 520, 520, 524, 546, 557, 562, 569, 585, 586, 625, 643, 667, 675, 678, 737, 737, 742, 767, 790], "ζ = 1/4*": [34, 39, 49, 94, 94, 111, 115, 119, 120, 132, 135, 135, 152, 153, 161, 182, 184, 185, 195, 207, 213, 214, 218, 220, 227, 228, 239, 240, 268, 271, 273, 276, 284, 291, 310, 310, 327, 341, 357, 359, 379, 380, 395, 418, 422, 427, 441, 450, 462, 467, 481, 486, 492, 516, 523, 524, 559, 564, 578, 579, 582, 589, 622, 646, 666, 669, 673, 722, 750, 752, 767, 785], "ζ = 1/2": [65, 65, 73, 73, 92, 92, 112, 112, 125, 125, 141, 141, 146, 146, 171, 171, 184, 184, 208, 208, 214, 214, 219, 219, 225, 225, 240, 240, 275, 275, 281, 281, 296, 296, 303, 303, 327, 327, 354, 354, 383, 383, 408, 408, 433, 433, 437, 437, 467, 467, 482, 482, 505, 505, 525, 525, 566, 566, 574, 574, 603, 603, 646, 646, 668, 668, 681, 681, 763, 763, 771, 771]}, "(0, 0, ζ)": {"ζ = 0": [0, 0, 0, 98, 112, 113, 114, 122, 124, 131, 132, 133, 145, 166, 174, 181, 182, 186, 194, 196, 208, 214, 216, 221, 229, 232, 239, 243, 249, 269, 270, 273, 278, 295, 309, 314, 328, 354, 361, 368, 374, 374, 389, 406, 424, 427, 445, 454, 458, 467, 481, 486, 488, 520, 520, 524, 546, 557, 562, 569, 585, 586, 625, 643, 667, 675, 678, 737, 737, 742, 767, 790], "ζ = 1/4*": [46, 57, 78, 83, 98, 106, 114, 118, 122, 130, 132, 134, 144, 161, 163, 182, 184, 198, 202, 203, 205, 210, 210, 218, 241, 243, 254, 259, 262, 263, 295, 297, 306, 308, 309, 311, 333, 344, 368, 368, 370, 370, 388, 414, 415, 425, 442, 446, 462, 469, 478, 483, 507, 515, 518, 527, 556, 570, 580, 582, 585, 590, 595, 611, 673, 677, 710, 729, 734, 745, 754, 777], "ζ = 1/2": [70, 70, 85, 85, 92, 92, 120, 120, 123, 123, 132, 132, 166, 166, 181, 181, 182, 182, 190, 190, 204, 204, 216, 216, 256, 256, 258, 258, 289, 289, 294, 294, 323, 323, 334, 334, 345, 345, 347, 347, 378, 378, 395, 395, 420, 420, 436, 436, 471, 471, 473, 473, 509, 509, 524, 524, 559, 559, 565, 565, 599, 599, 623, 623, 711, 711, 723, 723, 727, 727, 740, 740]}}, "density_of_states": {"bin_width_cm-1": 40, "percent_of_modes": [0, 3, 8, 7, 8, 9, 7, 6, 5, 5, 7, 3, 7, 1, 8, 3, 2, 3, 4, 2]}, "mean_frequency_cm-1": 362, "mean_frequency_by_element_cm-1": {"Ta": 171, "O": 457}, "debye_temperature_of_the_mean_frequency_K": 694, "widest_gap_cm-1": 18, "branch_groups": [{"branches": 56, "range_cm-1": [0, 528], "kinetic_energy_percent": {"O": 58, "Ta": 42}}, {"branches": 8, "range_cm-1": [546, 649], "kinetic_energy_percent": {"O": 97}}, {"branches": 8, "range_cm-1": [666, 790], "kinetic_energy_percent": {"O": 99}}], "zero_point_energy_meV_per_atom": 67.2, "vibrational_free_energy_meV_per_atom": {"50 K": 67, "100 K": 66, "200 K": 57, "298 K": 41, "600 K": -45, "1000 K": -213}, "vibrational_entropy_J_per_K_mol_atoms": {"50 K": 1.2, "100 K": 4.6, "200 K": 12.4, "298 K": 19.2, "600 K": 34.1, "1000 K": 46.3}, "isochoric_heat_capacity_J_per_K_mol_atoms": {"50 K": 2.8, "100 K": 7.7, "200 K": 15.0, "298 K": 19.0, "600 K": 23.1, "1000 K": 24.2}, "isochoric_specific_heat_at_298_K_J_per_g_K": 0.267, "mean_on_site_force_constant_N_per_m": {"Ta": 404, "O": 224}, "rms_displacement_along_one_axis_at_298_K_Å": {"Ta": 0.053, "O": 0.072}, "rms_displacement_along_one_axis_at_0_K_Å": {"Ta": 0.026, "O": 0.053}, "rms_displacement_by_axis_at_298_K_Å": {"Ta": {"a": 0.054, "b": 0.053, "c": 0.053}, "O": {"a": 0.069, "b": 0.073, "c": 0.073}}}, "ground_state": {"method": "r²SCAN", "program": "dft", "energy_above_hull_meV_per_atom": 50, "magnetic_order": "none"}, "notes_on_the_results": {"notes": ["The zone's boundary is listed only where a wave doubles the cell. The softest mode there has 87% of its kinetic energy on Ta and 13% on O, and moves the atoms mostly along a.", "It's calculated as a metal, without LO–TO splitting, so if the real crystal has a gap, the top of each band of modes may be too low.", "The remaining notes are on the crystal's structure and ground state.", "Another structure of this formula, in space group I4_1/a, lies 11 meV per atom below the crystal.", "The ground state's bands, in r²SCAN, touch or overlap only slightly, and that functional can close a real gap.", "Spin–orbit coupling takes the ground state's density of states at the Fermi level from 0.05 to 0.01 per eV per atom."]}, "run_times": {"this_property": ["r²SCAN single point, 82 runs: from 30 s (24 atoms, 384 k-points) to 6.0 min (48 atoms, 192 k-points) on 16 vCPUs, summing to 3.2 h.", "phonopy, phonon spectrum and thermal properties from given force constants (24 atoms): 2 s on 4 vCPUs (Intel Xeon).", "phonopy, phonon density of states from given force constants (24 atoms): 1 s on 4 vCPUs (Intel Xeon).", "phonopy, phonon dispersion from given force constants (24 atoms): 1 s on 4 vCPUs (Intel Xeon).", "Together these used 51 vCPU-hours."]}}